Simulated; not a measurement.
{"material": "P6₃/mmc MnAs(10-10) on I-42m Cu₂CdGeSe₄(001)", "family": "metals on semiconductors and insulators", "design": {"substrate": "Cu2CdGeSe4", "film": "MnAs", "fit": 1}, "method": "One abrupt interface between two stoichiometric slabs in vacuum, at 0 K, with the film strained to the substrate. Indices are on the axes of each space group's standard setting. Each crystal was relaxed beforehand in r²SCAN+rVV10 in VASP. The learned potential PET-MAD ranked its faces and endings, and with D3 chose the arrangement, and but for magnetic metals and some other magnets set the film's thinning and inner displacements and each slab's far face, which DFT holds as they are. r²SCAN+rVV10 in our DFT code (PAW, 480 eV, dipole correction) relaxed up to 6 Å on each side of the interface, and the same atoms of each slab alone, for up to three pairs of endings. The values are those of the pair with the highest work of separation less the cost of its two cuts, which is the potential's less what the bare slabs gain in DFT. Band edges are those of the unstrained bulk crystals in HSE06, plus any spin–orbit shift from r²SCAN in VASP, lined up by the atoms' potentials in each slab's middle, and followed to the interface along any field there.", "check_against_measurements": {"summary": "The barriers were compared with published measurements on 249 pairs, whatever face was measured and with a pair's two barriers related by its measured gap, and were 0.45 eV off for electrons and 0.53 for holes (root mean square), with the largest misses on wide gaps. Their differences between two substrates under one metal beat predicting none, though for electrons only narrowly without the gaps of over 5 eV, but those between two metals on one substrate didn't: they were 0.44 eV off against 0.38, though 70% of those measured at 0.2 eV or more had the right sign. The works were compared with those of 62 pairs, mostly from liquid drops on ceramics or glass and then raised by 28% (the median by which the solid metals' calculated surface energies exceed their liquids' measured surface tensions), and were 0.76 J/m² too high on average, most of all on nitrides, SiC and diamond, and their differences were worse than predicting none (1.04 against 0.54 J/m²). The dipole is unchecked. Where two metals' barriers were calculated to differ by 0.65 eV or more, the measured difference was typically a third of that, so a ranking of metals is the calculation's, and may not hold in real contacts. The 25 electron barriers that were calculated at 0.6 eV or less, with 1.5 eV or more for holes, were 0.5 eV too low on average. About a fifth of the library was added after this comparison: most of its magnets, ordered alloys and semimetals, every crystal of over 24 atoms, and those with Pr, Nd or a noble gas. Eleven electron barriers with those metals, seven of them Cr's, were then 0.77 eV off, or 0.43 without Cr on BN, which was 2.2 eV too low. Three more were stopped unfinished.", "properties": {"electron barrier": {"bar": "missed, with an error in a change of substrate of 0.63 eV, against a bar of 0.40 and 1.31 for predicting no change", "least_change_taken_as_resolved": "0.65 eV"}, "hole barrier": {"bar": "missed, with an error in a change of substrate of 0.80 eV, against a bar of 0.40 and 1.71 for predicting no change", "least_change_taken_as_resolved": "0.8 eV"}}, "failed": {"a barrier's change between two metals on one substrate": "an error of 0.44 eV, against a bar of 0.40 and 0.38 for predicting no change", "work of separation": "an error in a change of 1.04 J/m², against a bar of 0.45 and 0.54 for predicting no change"}}, "warnings": ["r²SCAN often makes a magnetic metal's moments too large, as it may MnAs's.", "Nothing tests how far the two crystals would react in time, or whether this interface could be grown. Other faces, endings or oxygen contents can give very different values."], "caution": "Some of these results are doubtful; see the notes after them.", "substrate": {"formula": "Cu2CdGeSe4", "space_group": "I-42m", "lattice_lengths_A": [5.754, 5.754, 11.037], "face": "(001)", "cells_in_the_ending": 1, "outer_planes_before_relaxing": "Cu, Se₂ at 1.3 Å, CdGe at 2.8 Å (the cut goes through a plane of Cu₂, and leaves it partly filled, with Cu)", "on_the_relaxed_bare_face": "each element's outermost atom lies at a depth of 0.0 Å for Cu, 0.1 Å for Se, 1.5 Å for Cd and 1.6 Å for Ge", "hse06_gap_eV": 0.83, "r2scan_rvv10_gap_without_spin_orbit_coupling_eV": 0.17, "spin_orbit_coupling_included": true, "bare_ionisation_energy_eV": 5.3, "bare_electron_affinity_eV": 4.47}, "film": {"formula": "MnAs", "space_group": "P6_3/mmc", "lattice_lengths_A": [3.736, 3.736, 5.686], "face": "(10-10)", "cells_in_the_ending": 1, "outer_planes_before_relaxing": "As, Mn₂ at 1.1 Å, As at 2.2 Å", "on_the_relaxed_bare_face": "each element's outermost atom lies at a depth of 0.0 Å for As and 1.1 Å for Mn", "note": "The lattice lengths are the unstrained crystal's, and the bare levels the strained film's.", "bare_work_function_eV": 4.89}, "fit": "3 cells of MnAs(10-10) on 2 of Cu₂CdGeSe₄(001), with [0001] along [100], in 66.2 Å² and 112 atoms; the film is strained by +2.7% and +1.2% in the plane and −2.1% along its normal", "values": {"electron_barrier_eV": 0.41, "hole_barrier_eV": 0.42, "work_of_separation_J_per_m2": 0.59, "shortest_distance_across_A": 2.38, "interface_dipole_eV": 0.01}, "standard_errors": {"electron_barrier_eV": 0.2, "hole_barrier_eV": 0.2, "interface_dipole_eV": 0.2}, "definitions": {"electron_barrier_eV": "The substrate's conduction edge less the Fermi level.", "hole_barrier_eV": "The Fermi level less the substrate's valence edge.", "work_of_separation_J_per_m2": "The energy to part the interface into two relaxed slabs, with the film still strained.", "shortest_distance_across_A": "The shortest distance between an atom of the substrate and one of the film.", "interface_dipole_eV": "How far joining raises the film's levels against the substrate's, from where a common vacuum level puts them.", "standard_errors": "Rough allowances for tied endings, a field in a slab, charge in r²SCAN's bands or a semimetal's gap on the k-mesh. They aren't statistical, and leave out the method's own error."}, "search": ["the learned potential PET-MAD, with D3's dispersion, relaxed 32 placings, and has a work of separation of 0.68 J/m² for this one", "Cu₂CdGeSe₄ ends, before relaxing and in one cell of its face, in Cu, Se₂ at 1.3 Å, CdGe at 2.8 Å (the cut goes through a plane of Cu₂, and leaves it partly filled, with Cu)", "MnAs ends, before relaxing and in one cell of its face, in As, Mn₂ at 1.1 Å, As at 2.2 Å", "the potential has no spin, and was given V in place of Mn", "in the search, magnetic MnAs kept its bulk's structure throughout"], "other_endings": [], "bonding": "shortest distance across 2.38 Å (As–Cu, the film's atom first); contacts within 1.17 times their covalent radii and 0.7 Å of both atoms' shortest: As–Cu 4.5 per nm² at 2.38–2.45 Å, Mn–Cu 3.0 per nm² at 2.90–2.92 Å", "magnetism": ["bulk MnAs is ferromagnetic, with 3.8 µB on Mn and 3.6 µB for each formula unit, which came lowest from 6 collinear starts in VASP's r²SCAN before it was relaxed, by 61 meV for each magnetic atom; longer and non-collinear orders weren't tried, and the real crystal's may differ", "in our DFT code's spheres, which differ from VASP's, its magnetic atoms nearest the interface have 3.8 to 3.9 µB on Mn, against 3.9 µB on Mn at the bare face; inside the slab they have 3.7 µB on Mn", "with spins started as in the bulk, the joined cell has 90.2 µB, and its parts 90.3"], "moments_of_the_structures_atoms_bohr_magnetons": [-0.0, -0.0, -0.0, -0.0, -0.0, -0.0, -0.0, -0.0, -0.0, -0.0, -0.0, -0.0, -0.0, -0.0, -0.0, -0.0, -0.0, -0.0, -0.0, -0.0, -0.0, -0.0, -0.0, -0.01, -0.0, -0.0, -0.0, 0.0, 0.0, -0.01, -0.01, -0.09, -0.0, -0.0, -0.0, -0.0, -0.0, -0.0, -0.0, -0.0, -0.0, -0.0, -0.0, -0.0, -0.0, -0.0, -0.0, -0.0, -0.0, -0.0, -0.0, -0.0, -0.0, -0.0, -0.0, -0.01, -0.0, -0.01, -0.01, 0.0, -0.01, -0.01, -0.0, -0.05, -0.28, 3.91, 3.91, -0.16, -0.18, 3.72, 3.72, -0.17, -0.17, 3.74, 3.74, -0.17, -0.16, 3.9, 3.85, -0.17, -0.28, 3.91, 3.91, -0.16, -0.18, 3.72, 3.72, -0.17, -0.16, 3.74, 3.74, -0.16, -0.16, 3.84, 3.83, -0.17, -0.28, 3.91, 3.91, -0.16, -0.18, 3.72, 3.72, -0.17, -0.17, 3.76, 3.76, -0.16, -0.16, 3.86, 3.91, -0.17], "structure": {"cell_A": [[5.754, 0.0, 0.0], [0.0, 11.508, 0.0], [0.0, 0.0, 48.0]], "symbols": "Cu Se Se Cd Ge Se Se Cu Cu Se Se Cd Ge Se Se Cu Cu Se Se Cd Ge Se Se Cu Cu Se Se Cd Ge Se Se Cu Cu Se Se Cd Ge Se Se Cu Cu Se Se Cd Ge Se Se Cu Cu Se Se Cd Ge Se Se Cu Cu Se Se Cd Ge Se Se Cu As Mn Mn As As Mn Mn As As Mn Mn As As Mn Mn As As Mn Mn As As Mn Mn As As Mn Mn As As Mn Mn As As Mn Mn As As Mn Mn As As Mn Mn As As Mn Mn As", "substrate_atoms": 64, "positions_from_the_learned_potential_A": [[2.88, 0.01, 7.04], [1.17, 4.33, 7.1], [4.6, 1.44, 7.1], [2.87, 2.88, 8.55], [5.75, 11.51, 8.62], [4.41, 4.42, 10.11], [1.34, 1.33, 10.11], [5.75, 2.88, 11.36], [2.88, 5.75, 11.36], [4.2, 1.55, 12.62], [1.55, 4.2, 12.62], [0.0, 0.0, 14.12], [2.88, 2.88, 14.12], [1.55, 1.55, 15.62], [4.2, 4.2, 15.62], [2.88, 0.0, 16.88], [0.0, 2.88, 16.88], [1.33, 4.43, 18.14], [4.43, 1.33, 18.14], [2.88, 2.88, 19.64], [0.0, 0.0, 19.64], [4.43, 4.43, 21.13], [1.33, 1.33, 21.13], [0.0, 2.88, 22.38], [2.86, 5.73, 22.41], [4.26, 1.54, 23.67], [1.5, 4.22, 23.68], [5.74, 11.43, 25.24], [2.88, 2.88, 25.11], [1.74, 1.41, 26.63], [4.02, 4.33, 26.63], [0.01, 2.87, 26.96], [2.88, 5.77, 7.04], [1.17, 10.08, 7.1], [4.6, 7.19, 7.1], [2.87, 8.63, 8.55], [5.75, 5.75, 8.62], [4.41, 10.18, 10.11], [1.34, 7.08, 10.11], [5.75, 8.63, 11.36], [2.88, 11.51, 11.36], [4.2, 7.3, 12.62], [1.55, 9.96, 12.62], [0.0, 5.75, 14.12], [2.88, 8.63, 14.12], [1.55, 7.3, 15.62], [4.2, 9.96, 15.62], [2.88, 5.75, 16.88], [0.0, 8.63, 16.88], [1.33, 10.18, 18.14], [4.43, 7.08, 18.14], [2.88, 8.63, 19.64], [0.0, 5.75, 19.64], [4.43, 10.18, 21.13], [1.33, 7.08, 21.13], [0.0, 8.64, 22.4], [2.9, 0.02, 22.41], [4.22, 7.29, 23.63], [1.55, 9.98, 23.64], [0.01, 5.83, 25.25], [2.89, 8.63, 25.11], [1.66, 7.32, 26.66], [4.11, 9.94, 26.67], [0.02, 8.65, 27.86], [2.92, 4.82, 40.96], [1.48, 6.73, 39.9], [4.36, 6.73, 39.9], [0.05, 8.65, 38.85], [2.92, 6.73, 37.79], [1.48, 4.82, 36.74], [4.36, 4.82, 36.74], [0.05, 6.73, 35.68], [2.92, 4.82, 34.62], [1.48, 6.73, 33.57], [4.36, 6.73, 33.57], [0.05, 8.65, 32.51], [2.92, 6.73, 31.46], [1.48, 4.82, 30.4], [4.36, 4.82, 30.4], [0.05, 6.73, 29.35], [2.92, 8.65, 40.96], [1.48, 10.57, 39.9], [4.36, 10.57, 39.9], [0.05, 0.98, 38.85], [2.92, 10.57, 37.79], [1.48, 8.65, 36.74], [4.36, 8.65, 36.74], [0.05, 10.57, 35.68], [2.92, 8.65, 34.62], [1.48, 10.57, 33.57], [4.36, 10.57, 33.57], [0.05, 0.98, 32.51], [2.92, 10.57, 31.46], [1.48, 8.65, 30.4], [4.36, 8.65, 30.4], [0.05, 10.57, 29.35], [2.92, 0.98, 40.96], [1.48, 2.9, 39.9], [4.36, 2.9, 39.9], [0.05, 4.82, 38.85], [2.92, 2.9, 37.79], [1.48, 0.98, 36.74], [4.36, 0.98, 36.74], [0.05, 2.9, 35.68], [2.92, 0.98, 34.62], [1.48, 2.9, 33.57], [4.36, 2.9, 33.57], [0.05, 4.82, 32.51], [2.92, 2.9, 31.46], [1.48, 0.98, 30.4], [4.36, 0.98, 30.4], [0.05, 2.9, 29.35]], "relaxed_positions_A": [[2.88, 0.01, 7.04], [1.17, 4.33, 7.1], [4.6, 1.44, 7.1], [2.87, 2.88, 8.55], [5.75, 11.51, 8.62], [4.41, 4.42, 10.11], [1.34, 1.33, 10.11], [5.75, 2.88, 11.36], [2.88, 5.75, 11.36], [4.2, 1.55, 12.62], [1.55, 4.2, 12.62], [0.0, 0.0, 14.12], [2.88, 2.88, 14.12], [1.55, 1.55, 15.62], [4.2, 4.2, 15.62], [2.88, 0.0, 16.88], [0.0, 2.88, 16.88], [1.33, 4.43, 18.14], [4.43, 1.33, 18.14], [2.88, 2.88, 19.64], [0.0, 0.0, 19.64], [4.43, 4.43, 21.13], [1.33, 1.33, 21.13], [0.0, 2.88, 22.39], [2.86, 5.74, 22.41], [4.25, 1.54, 23.67], [1.51, 4.22, 23.67], [5.74, 11.44, 25.24], [2.88, 2.88, 25.11], [1.73, 1.42, 26.63], [4.03, 4.33, 26.63], [0.01, 2.88, 27.07], [2.88, 5.77, 7.04], [1.17, 10.08, 7.1], [4.6, 7.19, 7.1], [2.87, 8.63, 8.55], [5.75, 5.75, 8.62], [4.41, 10.18, 10.11], [1.34, 7.08, 10.11], [5.75, 8.63, 11.36], [2.88, 11.51, 11.36], [4.2, 7.3, 12.62], [1.55, 9.96, 12.62], [0.0, 5.75, 14.12], [2.88, 8.63, 14.12], [1.55, 7.3, 15.62], [4.2, 9.96, 15.62], [2.88, 5.75, 16.88], [0.0, 8.63, 16.88], [1.33, 10.18, 18.14], [4.43, 7.08, 18.14], [2.88, 8.63, 19.64], [0.0, 5.75, 19.64], [4.43, 10.18, 21.13], [1.33, 7.08, 21.13], [0.0, 8.63, 22.4], [2.89, 0.01, 22.41], [4.22, 7.29, 23.64], [1.54, 9.97, 23.65], [0.01, 5.82, 25.25], [2.88, 8.63, 25.12], [1.67, 7.31, 26.67], [4.09, 9.96, 26.68], [0.01, 8.64, 27.83], [2.92, 4.81, 40.93], [1.48, 6.73, 39.87], [4.35, 6.73, 39.87], [0.04, 8.65, 38.82], [2.92, 6.73, 37.76], [1.48, 4.81, 36.7], [4.35, 4.81, 36.7], [0.04, 6.73, 35.65], [2.92, 4.81, 34.59], [1.49, 6.74, 33.52], [4.34, 6.73, 33.52], [0.04, 8.65, 32.55], [2.92, 6.75, 31.3], [1.4, 4.85, 30.38], [4.37, 4.81, 30.43], [-0.07, 6.73, 29.35], [2.92, 8.65, 40.93], [1.48, 10.57, 39.87], [4.35, 10.57, 39.87], [0.04, 0.98, 38.82], [2.92, 10.57, 37.76], [1.48, 8.65, 36.7], [4.35, 8.65, 36.7], [0.04, 10.57, 35.65], [2.92, 8.65, 34.59], [1.49, 10.57, 33.52], [4.34, 10.56, 33.52], [0.03, 0.97, 32.57], [2.91, 10.55, 31.3], [1.42, 8.62, 30.38], [4.41, 8.68, 30.39], [0.14, 10.57, 29.34], [2.92, 0.98, 40.93], [1.48, 2.9, 39.87], [4.35, 2.9, 39.87], [0.04, 4.81, 38.82], [2.92, 2.9, 37.76], [1.48, 0.98, 36.7], [4.35, 0.98, 36.7], [0.04, 2.9, 35.65], [2.92, 0.98, 34.59], [1.49, 2.89, 33.52], [4.34, 2.9, 33.52], [0.04, 4.82, 32.57], [2.92, 2.89, 31.29], [1.46, 0.98, 30.42], [4.43, 0.93, 30.38], [0.04, 2.9, 29.45]], "largest_force_eV_per_A": 0.068}, "notes_on_the_results": {"known_limit": "Against measurements of liquid metals on crystals with a gap, this method's works of separation did worse than predicting no change. They are those of ideal, clean faces, and can be many times the measured ones, above all on diamond, SiC and nitrides. Our DFT code often warns that a k-mesh, which is shifted off Γ, lacks the crystal's symmetry. For 107 bulk crystals with that warning, the HSE06 gaps were within 0.1 eV of VASP's. Its effect on the slabs is untested. ", "warnings": ["Cu₂CdGeSe₄'s bare levels, and so the dipole, are those of its partly filled plane, and may be far from a real surface's. So may the line-up, where the crystals hardly bond.", "The Fermi level has reached r²SCAN's own valence band, whose carriers hold it back, so the barriers are less sure. The edges are read just behind the relaxed atoms."]}, "run_times": ["structure search with the learned potential PET-MAD and D3 (112 atoms): 202 s on 16 vCPUs (AMD EPYC).", "r²SCAN+rVV10 potentials and edges of a bulk crystal in our DFT code (8 atoms): 15 s on 16 vCPUs (AMD EPYC).", "HSE06 band edges of a bulk crystal in our DFT code (8 atoms): 19 s on 16 vCPUs (AMD EPYC).", "r²SCAN+rVV10 relaxation of a slab in our DFT code, 3 runs (48 to 112 atoms): 182 to 2,187 s each on 16 vCPUs (Intel Xeon).", "r²SCAN+rVV10 single point of a slab in our DFT code (112 atoms): 707 s on 60 vCPUs (Intel Xeon).", "r²SCAN+rVV10 single point of a slab in our DFT code, 2 runs (48 to 64 atoms): 170 to 186 s each on 16 vCPUs (Intel Xeon)."]}